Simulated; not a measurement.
{"series": "The cleavage of wurtzite BN", "what_changes": "the plane", "about": "These values are gathered from the members' own records, and the series may have further members that aren't given here. A pair of members is compared in the methods that have both. The methods disagree on it if two put it in opposite orders, each by more than any stated margin, and it's otherwise too close to tell if one is within that margin. Signs are counted likewise. A percentage is null where the mean size is within the margin. Agreement between methods doesn't show that they're right.", "quantities": [{"quantity": "the lowest relaxed work of separation, in J/m²", "methods_and_checks": ["The work of separation is the energy to part the crystal at a cut, per unit area, and so is the sum of the two new faces' energies. The rigid one moves the two sides apart with no atom relaxed, and the traction is its slope with the opening. r²SCAN relaxed a member in VASP 6.6.1 (a patched build), and any other functional is a single point on its structures, strained to its own lattice but for HSE06 and r²SCAN+rVV10. On the cases calculated so far, the main method missed its check against published measurements, most of them taken from abstracts or at second hand: Griffith's toughness was off by 31% (0.18 MPa√m) at the median of 37 measured planes of brittle crystals, and too low in 25, and the order was right in 92% of the pairs whose measurements differ by over 30%. The plane of lowest toughness was one that is seen to cleave most readily in 36 of 47 crystals."], "members": [{"member": "(0 0 0 1)", "note": "The narrow slab's relaxation reaches its held middle, whose bonds changed by up to 10.0% and whose forces reach 1.7 eV/Å. So a thicker slab may give a lower work. The narrow slab relaxed without the dipole correction, though its faces' levels differ by 2.2 eV. With it its ions would move a little, and those levels with them. Atoms over 2 Å below the narrow slab's faces moved by up to 2.7 Å, which in a metastable crystal may begin another phase. Part of the gain would then be the crystal's, and grow with the slab's thickness. The cut's two faces differ, and charge or a field can pass between them through so thin a slab. The work may then depend on its thickness. The rigid cut has no gap, as is usual for a polar cut, whose work may be much lower with a stepped cut in a larger cell than was searched. ", "r2SCAN": 8.38, "PBEsol": 9.11, "r2SCAN+rVV10": 9.19, "HSE06": 8.73}, {"member": "(1 0 -1 0)", "r2SCAN": 4.21, "PBEsol": 4.55, "r2SCAN+rVV10": 4.87, "HSE06": 4.37}], "agreement": {"margin": 0.03, "all methods": {"on_each_member's_sign": {"agree": 2, "disagree": 0}, "on_each_pair's_order": {"agree": 1, "disagree": 0}}, "PBEsol against r2SCAN": {"on_each_member's_sign": {"agree": 2, "disagree": 0}, "on_each_pair's_order": {"agree": 1, "disagree": 0}, "mean_difference": 0.535, "mean_absolute_difference_as_percent_of_the_mean_size": 8.5, "mean_absolute_difference_in_changes_between_members_as_percent_of_their_mean_size": 9.4}, "r2SCAN+rVV10 against r2SCAN": {"on_each_member's_sign": {"agree": 2, "disagree": 0}, "on_each_pair's_order": {"agree": 1, "disagree": 0}, "mean_difference": 0.735, "mean_absolute_difference_as_percent_of_the_mean_size": 11.7, "mean_absolute_difference_in_changes_between_members_as_percent_of_their_mean_size": 3.6}, "HSE06 against r2SCAN": {"on_each_member's_sign": {"agree": 2, "disagree": 0}, "on_each_pair's_order": {"agree": 1, "disagree": 0}, "mean_difference": 0.255, "mean_absolute_difference_as_percent_of_the_mean_size": 4.1, "mean_absolute_difference_in_changes_between_members_as_percent_of_their_mean_size": 4.6}}}, {"quantity": "the rigid work of separation, in J/m²", "methods_and_checks": ["The work of separation is the energy to part the crystal at a cut, per unit area, and so is the sum of the two new faces' energies. The rigid one moves the two sides apart with no atom relaxed, and the traction is its slope with the opening. r²SCAN relaxed a member in VASP 6.6.1 (a patched build), and any other functional is a single point on its structures, strained to its own lattice but for HSE06 and r²SCAN+rVV10. On the cases calculated so far, the main method missed its check against published measurements, most of them taken from abstracts or at second hand: Griffith's toughness was off by 31% (0.18 MPa√m) at the median of 37 measured planes of brittle crystals, and too low in 25, and the order was right in 92% of the pairs whose measurements differ by over 30%. The plane of lowest toughness was one that is seen to cleave most readily in 36 of 47 crystals."], "members": [{"member": "(0 0 0 1)", "note": "The narrow slab's relaxation reaches its held middle, whose bonds changed by up to 10.0% and whose forces reach 1.7 eV/Å. So a thicker slab may give a lower work. The narrow slab relaxed without the dipole correction, though its faces' levels differ by 2.2 eV. With it its ions would move a little, and those levels with them. Atoms over 2 Å below the narrow slab's faces moved by up to 2.7 Å, which in a metastable crystal may begin another phase. Part of the gain would then be the crystal's, and grow with the slab's thickness. The cut's two faces differ, and charge or a field can pass between them through so thin a slab. The work may then depend on its thickness. The rigid cut has no gap, as is usual for a polar cut, whose work may be much lower with a stepped cut in a larger cell than was searched. ", "r2SCAN": 13.24, "PBEsol": 13.59, "r2SCAN+rVV10": 13.84}, {"member": "(1 0 -1 0)", "r2SCAN": 8.4, "PBEsol": 8.36, "r2SCAN+rVV10": 9.01}], "agreement": {"margin": 0.03, "all methods": {"on_each_member's_sign": {"agree": 2, "disagree": 0}, "on_each_pair's_order": {"agree": 1, "disagree": 0}}, "PBEsol against r2SCAN": {"on_each_member's_sign": {"agree": 2, "disagree": 0}, "on_each_pair's_order": {"agree": 1, "disagree": 0}, "mean_difference": 0.155, "mean_absolute_difference_as_percent_of_the_mean_size": 1.8, "mean_absolute_difference_in_changes_between_members_as_percent_of_their_mean_size": 8.1}, "r2SCAN+rVV10 against r2SCAN": {"on_each_member's_sign": {"agree": 2, "disagree": 0}, "on_each_pair's_order": {"agree": 1, "disagree": 0}, "mean_difference": 0.605, "mean_absolute_difference_as_percent_of_the_mean_size": 5.6, "mean_absolute_difference_in_changes_between_members_as_percent_of_their_mean_size": 0.2}}}, {"quantity": "the peak of the rigid traction, in GPa", "methods_and_checks": ["The work of separation is the energy to part the crystal at a cut, per unit area, and so is the sum of the two new faces' energies. The rigid one moves the two sides apart with no atom relaxed, and the traction is its slope with the opening. r²SCAN relaxed a member in VASP 6.6.1 (a patched build), and any other functional is a single point on its structures, strained to its own lattice but for HSE06 and r²SCAN+rVV10. On the cases calculated so far, the main method missed its check against published measurements, most of them taken from abstracts or at second hand: Griffith's toughness was off by 31% (0.18 MPa√m) at the median of 37 measured planes of brittle crystals, and too low in 25, and the order was right in 92% of the pairs whose measurements differ by over 30%. The plane of lowest toughness was one that is seen to cleave most readily in 36 of 47 crystals."], "members": [{"member": "(0 0 0 1)", "note": "The narrow slab's relaxation reaches its held middle, whose bonds changed by up to 10.0% and whose forces reach 1.7 eV/Å. So a thicker slab may give a lower work. The narrow slab relaxed without the dipole correction, though its faces' levels differ by 2.2 eV. With it its ions would move a little, and those levels with them. Atoms over 2 Å below the narrow slab's faces moved by up to 2.7 Å, which in a metastable crystal may begin another phase. Part of the gain would then be the crystal's, and grow with the slab's thickness. The cut's two faces differ, and charge or a field can pass between them through so thin a slab. The work may then depend on its thickness. The rigid cut has no gap, as is usual for a polar cut, whose work may be much lower with a stepped cut in a larger cell than was searched. ", "r2SCAN": 101.2, "PBEsol": 99.3, "r2SCAN+rVV10": 102.4}, {"member": "(1 0 -1 0)", "r2SCAN": 82.5, "PBEsol": 83.1, "r2SCAN+rVV10": 83.8}], "agreement": {"margin": 0.3, "all methods": {"on_each_member's_sign": {"agree": 2, "disagree": 0}, "on_each_pair's_order": {"agree": 1, "disagree": 0}}, "PBEsol against r2SCAN": {"on_each_member's_sign": {"agree": 2, "disagree": 0}, "on_each_pair's_order": {"agree": 1, "disagree": 0}, "mean_difference": -0.65, "mean_absolute_difference_as_percent_of_the_mean_size": 1.4, "mean_absolute_difference_in_changes_between_members_as_percent_of_their_mean_size": 13.4}, "r2SCAN+rVV10 against r2SCAN": {"on_each_member's_sign": {"agree": 2, "disagree": 0}, "on_each_pair's_order": {"agree": 1, "disagree": 0}, "mean_difference": 1.25, "mean_absolute_difference_as_percent_of_the_mean_size": 1.4, "mean_absolute_difference_in_changes_between_members_as_percent_of_their_mean_size": 0.5}}}, {"quantity": "Griffith's toughness at its least, in MPa√m", "methods_and_checks": ["The work of separation is the energy to part the crystal at a cut, per unit area, and so is the sum of the two new faces' energies. The rigid one moves the two sides apart with no atom relaxed, and the traction is its slope with the opening. r²SCAN relaxed a member in VASP 6.6.1 (a patched build), and any other functional is a single point on its structures, strained to its own lattice but for HSE06 and r²SCAN+rVV10. On the cases calculated so far, the main method missed its check against published measurements, most of them taken from abstracts or at second hand: Griffith's toughness was off by 31% (0.18 MPa√m) at the median of 37 measured planes of brittle crystals, and too low in 25, and the order was right in 92% of the pairs whose measurements differ by over 30%. The plane of lowest toughness was one that is seen to cleave most readily in 36 of 47 crystals."], "members": [{"member": "(0 0 0 1)", "note": "The narrow slab's relaxation reaches its held middle, whose bonds changed by up to 10.0% and whose forces reach 1.7 eV/Å. So a thicker slab may give a lower work. The narrow slab relaxed without the dipole correction, though its faces' levels differ by 2.2 eV. With it its ions would move a little, and those levels with them. Atoms over 2 Å below the narrow slab's faces moved by up to 2.7 Å, which in a metastable crystal may begin another phase. Part of the gain would then be the crystal's, and grow with the slab's thickness. The cut's two faces differ, and charge or a field can pass between them through so thin a slab. The work may then depend on its thickness. The rigid cut has no gap, as is usual for a polar cut, whose work may be much lower with a stepped cut in a larger cell than was searched. ", "r2SCAN": 2.81}, {"member": "(1 0 -1 0)", "r2SCAN": 1.95}]}]}